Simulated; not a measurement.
{"property": "nucleation of a metal on a surface: a small cluster, flat against heaped", "metal": "Rh", "atoms": 5, "substrate": "α-cristobalite SiO₂(101) with 4.9 NH₂ per nm²", "series": ["Rh clusters on α-cristobalite SiO₂(101) with 4.9 NH₂ per nm², by the number of atoms", "Clusters of 5 atoms on α-cristobalite SiO₂(101) with 4.9 NH₂ per nm², by the metal", "Clusters of 5 Rh atoms, by the substrate"], "slab": "The slab was cut from the bulk crystal, with two sheets of tetrahedra. Its lowest layers are held at the bulk's places, and their cut bonds are capped with H. Its top was annealed with the learned potential PET-MAD-S 1.6, and r²SCAN+rVV10 then chose among several forms. Its cell has 120 atoms. Its top sheet keeps the crystal's tilts. So a structure in which the slab's atoms have moved far can count some of that gain as binding.", "method": "Plane-wave PAW DFT, with a dipole correction, a 2×2 k-mesh and 0.03 eV of Gaussian smearing, from which the energies are extrapolated to none. r²SCAN+rVV10 (cutoff 570 eV) chose the structures. PBEsol (510 eV) and rev-vdW-DF2 (510 eV) relaxed those again wherever they give a value, with no wider search. All are on r²SCAN+rVV10's lattice. In the DFT code each final energy had a search for lower electronic states with collinear spins, which doesn't try every magnetic order. There is no spin–orbit, zero-point or thermal term, and no vibrations were calculated. The free atom is in each method's lowest state, which needn't be the real atom's.", "search": "The learned potentials PET-MAD-S v1.6.0 and PET-OMat-S v1.0.0 (with D3) and a third one relaxed 470 random, grown and altered starts, and any that split or came within 4.3 Å of its periodic image was dropped. r²SCAN+rVV10 at 450 eV on a 1×1 k-mesh shifted off Γ began to relax 18 of their low structures, and went on with 7, of which 2 had the full settings. A potential also chose some of the relaxations' steps, but every structure here ends on DFT's own forces (at most 0.06 eV/Å, or 0.08 in the other relaxed methods).", "definitions": "A cluster is heaped if an atom sits on top of others, or stands over 1.2 Å above one and clearly further from the slab, so an upright one counts. Any other is called flat, and can be tilted, puckered or even three-dimensional. Either may be a saddle. One under which a bond of the slab has parted counts apart, as reacted. Reactions, alloying and defects weren't searched for. But for their difference, the energies are of the lower of flat and heaped, and a positive binding is a gain.", "known_errors": "This method missed our own marks against measurements. In r²SCAN+rVV10, dimers' binding on metals had a median error of 47% (0.09 eV; always guessing the measured median gives 34%), too strong in 6 of 14, with the right sign in 10 of 11 changes over 0.1 eV. Lone atoms' binding, nearly all on metals, had a median error of 26% (0.53 eV; always guessing the measured median gives 15%), too strong in 21 of 26, with the right sign in 48 of 62 changes over 0.1 eV. Whether the flat cluster of six is the lower gave the observed wetting in 50 of 59 pairs, and wrongly said 'wets' in 9 and 'does not wet' in 0, while guessing that metals alone are wetted gets 50. No nitride, silica or passivated face was among these. A search of twice the effort from another seed, on 25 random pairs of this sort, ended over 0.1 eV lower for 8 of 129 structures and as much higher for 1 (by at most 1.2 eV, or 11% of that one's binding against free atoms). It found 6 forms that the first hadn't, and missed 3. With a denser mesh (and a metal one layer thicker) or a wider sheet, the binding per atom of 12 clusters of four against free atoms moved by at most 0.09 eV (2%). Heaped less flat moved by at most 0.11 eV (10% of its mean size), but for one case whose new search missed the lowest heap, by 2.0 eV.", "doubts": ["Some of these results are doubtful; see the notes after them."], "note": "Its flat form's atoms differ in height by 1.4 Å, so that form isn't a level layer.", "energies_eV": {"heaped less flat, for the whole cluster (positive if flat is lower)": {"r²SCAN+rVV10": -0.91, "PBEsol": -1.0, "rev-vdW-DF2": -0.88}, "binding per atom, against lone adatoms": {"r²SCAN+rVV10": 0.92, "PBEsol": 1.03, "rev-vdW-DF2": 1.08}, "binding of the last atom, against a lone adatom": {"r²SCAN+rVV10": 1.57, "PBEsol": 1.82, "rev-vdW-DF2": 1.77}, "energy per atom over the bulk metal": {"r²SCAN+rVV10": 2.63, "PBEsol": 2.66, "rev-vdW-DF2": 2.56}, "binding per atom, against free atoms": {"r²SCAN+rVV10": 3.15, "PBEsol": 4.01, "rev-vdW-DF2": 3.55}, "binding against two clusters, of 3 and 2 atoms": {"r²SCAN+rVV10": 1.94, "PBEsol": 1.79, "rev-vdW-DF2": 2.08}}, "agreement_on_the_sign": {"heaped less flat, for the whole cluster (positive if flat is lower)": "all 3 methods agree", "binding per atom, against lone adatoms": "all 3 methods agree"}, "structures_in_r²SCAN+rVV10": {"surface_cell_ang": [[12.86, 0.0], [-2.05, 12.69]], "flat": {"shape": "three-dimensional", "raised_atoms": 0, "distances_between_neighbours_ang": [2.37, 2.43, 2.45, 2.46, 2.47, 2.49, 2.61], "each_atom's_nearest_in_the_slab_ang": ["N 2.16", "N 1.96", "Si 2.42", "N 2.15", "N 2.10"], "heights_over_the_clean_slab's_highest_atom_but_H_ang": [0.27, 1.72, 0.79, 0.78, 1.11], "largest_move_of_a_slab_atom_but_H_ang": 1.59, "bader_charge_e": -0.19, "atoms'_Hirshfeld_moments_muB": [0.2, 0.4, 0.9, 0.7, 0.8], "moment_of_the_cell_muB": 3.0, "highest_filled_and_lowest_empty_level_on_the_mesh_from_the_vacuum_eV": [-3.59, -2.92], "binding_within_the_cluster_lifted_off_and_frozen_eV": 11.65, "binding_of_that_frozen_cluster_to_the_slab_eV": 3.21, "distance_to_its_periodic_image_ang": 8.3, "atoms_from_its_middle_ang": ["Rh -0.72 -0.38 -0.66", "Rh 1.26 -0.56 0.79", "Rh 0.80 1.68 -0.15", "Rh 0.21 -2.57 -0.15", "Rh -1.55 1.82 0.17"], "nearest_slab_atoms_ang": ["N 2.38 -0.65 -0.82", "N -2.96 3.07 -0.76", "N 1.09 -4.28 -1.10", "N -2.70 -0.89 -1.34", "Si 1.22 0.32 -2.10", "H 2.53 -1.63 -1.04", "H 2.07 -4.17 -0.81", "H 3.28 -0.18 -0.74", "H -2.99 -1.59 -0.66", "H -3.01 3.91 -0.18", "H -3.25 -0.05 -1.17", "H 0.73 -5.09 -0.58", "H -3.92 2.69 -0.76", "O 2.54 1.36 -2.32", "O 0.11 1.25 -3.02", "Si -2.66 -1.44 -2.99", "Si -2.51 3.49 -2.41"]}, "heaped": {"shape": "three-dimensional", "raised_atoms": 1, "distances_between_neighbours_ang": [2.43, 2.43, 2.43, 2.43, 2.44, 2.47, 2.5, 2.55], "each_atom's_nearest_in_the_slab_ang": ["N 2.20, Si 2.35", "N 2.15", "N 2.23, O 2.35", "H 3.35", "N 2.07"], "heights_over_the_clean_slab's_highest_atom_but_H_ang": [0.27, 0.57, 0.32, 2.54, 1.18], "largest_move_of_a_slab_atom_but_H_ang": 2.16, "bader_charge_e": -0.18, "atoms'_Hirshfeld_moments_muB": [0.3, 0.4, 0.0, 0.0, 0.2], "moment_of_the_cell_muB": 1.0, "highest_filled_and_lowest_empty_level_on_the_mesh_from_the_vacuum_eV": [-3.35, -2.73], "binding_within_the_cluster_lifted_off_and_frozen_eV": 12.07, "binding_of_that_frozen_cluster_to_the_slab_eV": 3.7, "distance_to_its_periodic_image_ang": 9.1, "atoms_from_its_middle_ang": ["Rh 2.15 -0.91 -0.70", "Rh 0.61 0.95 -0.41", "Rh -1.77 0.50 -0.66", "Rh -0.78 0.72 1.57", "Rh -0.20 -1.26 0.20"], "nearest_slab_atoms_ang": ["N 0.05 -2.79 -1.16", "N 0.81 3.06 -0.75", "N 4.31 -0.57 -0.96", "N -3.09 2.16 -1.34", "Si 0.90 -1.72 -2.52", "O -2.18 0.23 -2.96", "H -0.08 3.36 -0.36", "H 4.52 0.03 -0.17", "H 0.64 -3.53 -0.80", "H -0.84 -3.20 -1.46", "H 1.55 3.45 -0.18", "H 4.82 -1.44 -0.81", "H -3.99 2.08 -0.88", "H -2.74 3.09 -1.13", "Si -3.01 1.61 -2.99", "H 3.72 -3.43 -1.28", "O 1.48 -0.52 -3.65", "O 1.82 -3.00 -3.11", "Si 1.00 3.41 -2.46", "O 1.15 2.12 -3.40", "Si 4.67 0.13 -2.52", "O 3.50 1.12 -2.99", "Si -2.09 -1.33 -3.45"]}}, "lone_adatom": {"binding_against_the_free_atom_eV": {"r²SCAN+rVV10": 2.23, "PBEsol": 2.98, "rev-vdW-DF2": 2.47}, "in_r²SCAN+rVV10": {"each_atom's_nearest_in_the_slab_ang": ["N 2.08, N 2.11"], "heights_over_the_clean_slab's_highest_atom_but_H_ang": [0.01], "largest_move_of_a_slab_atom_but_H_ang": 0.56, "bader_charge_e": -0.05, "atoms'_Hirshfeld_moments_muB": [0.9], "moment_of_the_cell_muB": 1.0, "highest_filled_and_lowest_empty_level_on_the_mesh_from_the_vacuum_eV": [-3.23, -2.06]}}, "free_atom's_unpaired_electrons": {"r²SCAN+rVV10": 3.0, "PBEsol": 3.0, "rev-vdW-DF2": 3.0, "HSE06+D3(BJ)": 3.0}, "bulk_metal_cohesive_energy_eV": {"r²SCAN+rVV10": 5.79, "PBEsol": 6.67, "rev-vdW-DF2": 6.11}, "clean_slab_in_r²SCAN+rVV10": {"band_edges_from_the_vacuum_on_a_2x2_mesh_through_Gamma_eV": [-5.94, -0.5]}, "other_runs": "Those of the lone adatom, the clean slab and the other references are in this pair's record of two atoms, and each smaller cluster's in its own.", "notes_on_the_results": {"doubts": ["Under the flat cluster of 4, a slab atom over 4.5 Å away moved by 1.4 Å, so its energy may include a change of the surface itself.", "Under the heaped cluster of 4, a slab atom over 4.5 Å away moved by 1.3 Å, so its energy may include a change of the surface itself.", "Under the flat cluster, a slab atom over 4.5 Å away moved by 0.9 Å, so its energy may include a change of the surface itself.", "With 3 and 4 Rh a reacted structure lies lower in r²SCAN+rVV10, so the intact ones that the energies use are only metastable.", "The program questioned the state or energy of the heaped cluster of 4 in HSE06+D3(BJ) (uncompensated_moments)."]}, "run_times": ["relaxations with a learned potential, and not DFT, 4 runs (125 atoms): 2 to 30 s each on one shared H100.", "search for a cluster's structures on the learned potential PET-MAD-S v1.6.0 (125 atoms): 1,020 s on 8 vCPUs (AMD EPYC).", "search for a cluster's structures on the learned potential PET-OMat-S v1.0.0 (125 atoms): 914 s on 8 vCPUs (Intel Xeon).", "r²SCAN+rVV10 points of a first look at a cluster, in the DFT code, 5 runs (125 atoms): 264 to 983 s each on 8 vCPUs (AMD EPYC 9755, Intel Xeon).", "r²SCAN+rVV10 points of a first look at a cluster (first steps chosen on PET-MAD-S v1.6.0, corrected to them), in the DFT code, 9 runs (125 atoms): 320 to 837 s each on 8 vCPUs (AMD EPYC, AMD EPYC 9755, Intel Xeon).", "r²SCAN+rVV10 points of a first look at a cluster (first steps chosen on PET-OMat-S v1.0.0, corrected to them), in the DFT code, 4 runs (125 atoms): 300 to 597 s each on 8 vCPUs (Intel Xeon).", "r²SCAN+rVV10 points that relax a cluster (first steps chosen on PET-MAD-S v1.6.0, corrected to them), in the DFT code, 3 runs (125 atoms): 85 to 356 s each on 8 vCPUs (AMD EPYC, Intel Xeon).", "r²SCAN+rVV10 points that relax a cluster (first steps chosen on PET-OMat-S v1.0.0, corrected to them), in the DFT code, 2 runs (125 atoms): 378 to 400 s each on 8 vCPUs (AMD EPYC 9755, Intel Xeon).", "r²SCAN+rVV10 points that relax a cluster, in the DFT code, 2 runs (125 atoms): 230 to 469 s each on 8 vCPUs (Intel Xeon).", "r²SCAN+rVV10 points that relax a cluster, with the search for lower states (first steps chosen on PET-MAD-S v1.6.0, corrected to them), in the DFT code (125 atoms): 813 s on 16 vCPUs (Intel Xeon).", "r²SCAN+rVV10 points that relax a cluster, with the search for lower states, in the DFT code (125 atoms): 913 s on 16 vCPUs (Intel Xeon 6975P-C).", "PBEsol points that relax a cluster, with the search for lower states (first steps chosen on PET-MAD-S v1.6.0, corrected to them), in the DFT code (125 atoms): 415 s on 16 vCPUs (Intel Xeon).", "rev-vdW-DF2 points that relax a cluster, with the search for lower states (first steps chosen on PET-MAD-S v1.6.0, corrected to them), in the DFT code (125 atoms): 839 s on 16 vCPUs (Intel Xeon).", "r²SCAN+rVV10 single points of a cluster lifted off its slab, with the search for lower states, in the DFT code, 2 runs (5 atoms): 812 to 1,032 s each on 8 vCPUs (AMD EPYC 9755, Intel Xeon).", "PBEsol points that relax a cluster, with the search for lower states, in the DFT code (125 atoms): 881 s on 16 vCPUs (Intel Xeon).", "rev-vdW-DF2 points that relax a cluster, with the search for lower states, in the DFT code (125 atoms): 297 s on 16 vCPUs (AMD EPYC)."]}